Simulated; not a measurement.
{"title": "Ordered monolayers of R–PO(OH)₂ (R = ethyl) on bare monoclinic HfO₂(001)", "method": "Plane-wave PAW DFT in VASP 6.6.1, at 0 K with no vibrations. rev-vdW-DF2 relaxed the structures, and r²SCAN+rVV10, optB88-vdW and BEEF-vdW are single points on those. The three vdW-DFs use VASP's recommended PAW datasets at 500 eV, and r²SCAN+rVV10 harder ones at 600 eV. The single points have real-space projectors, a dipole correction and on a metal a finer mesh of k-points than the relaxations. Smearing is Gaussian, of 0.15 eV on a metal and otherwise 0.03, and energies are extrapolated to none. At each density, rigid molecules with extended chains were packed from random starts, the learned potential PET-MAD-S with D3 relaxed and varied the best of those, and DFT relaxed the lowest few. The free molecule is the lowest of up to four conformers, with its chain extended. A second search on the potential began from the lowest arrangements of the heads and their protons that it had found with ethyl tails.", "known_errors": "This kind of calculation missed our marks against measured monolayers, each of which was compared at its measured density, or else at the one with the lowest energy per molecule. For 33 layers the change of work function was off by 0.5 to 0.6 eV (69 to 87%, by the functional), mostly too negative, which is about as poor as guessing one value. Only 8 of those were measured from a clean face, and there rev-vdW-DF2 was off by 0.4 eV (56%). The tilts of 22 were off by 23° (109%), mostly too large. The thicknesses of 13 were off by 18%, and the densities of 18 by 19%, both mostly too small. The energies are unchecked. A second, harder search of 55 random layers found a packing over 0.1 eV lower for 3 of them, by up to 0.3 eV (16%). It moved their changes of work function, which depend strongly on the packing, by about 0.14 eV (12%) on average, and by up to 1.6 eV. Finer k-points moved 16 layers' energies by at most 0.02 eV (0.3% on average). The layer is a perfect crystal with at most three molecules in its cell, on a flat face. So small a cell can space the heads unevenly, which overstates a layer's crowding. A real layer has disordered chains, domains and pinholes, and may rebuild the face, as thiolates do on Cu, Ag and Au by binding adatoms. The search started from the stated form of the head, with acidic protons free to move, so another form may be lower. No barrier to forming the layer, or to its falling apart, was calculated. The energies leave out the entropy that a gas loses on binding, and any solvent, so they don't by themselves say which density forms. ", "face": {"name": "bare monoclinic HfO₂(001)", "made": "The slab was cut from the bulk crystal, with 4 trilayers, of which the lowest is held. Its back is bare and relaxed. It keeps the lattice constants of r²SCAN+rVV10, and was relaxed again in each layer's own cell.", "reference": "In some cells the clean face takes another form, which in rev-vdW-DF2 lowers its energy by 0.26 eV per nm², and changes its work function by +0.32 eV. The energies and changes of work function all count from that form, whose gain per area and vacuum level are from runs in one such cell."}, "molecule": {"formula": "C₂H₇O₃P", "smiles": "OP(=O)(O)CC", "R": "ethyl"}, "equation": "R–PO(OH)₂ → RPO₃H* + H*", "notation": "* marks what is on the face, and a negative energy is downhill from the clean face and the gas. The H* is on one of the face's anions. A tilt is from the face's normal, and the thickness runs from the clean face's highest atom to each molecule's highest, both other than H, and is averaged over the cell's molecules. The change of work function is that of the vacuum level over the face, against that under the slab. It leaves out band bending.", "layers": [{"molecules_per_nm²": 3.79, "area_per_molecule_Å²": 26.4, "molecules_in_the_cell": 1, "k_points": "3×3", "energy_of_the_equation_per_molecule_eV": {"rev-vdW-DF2": -3.45, "r²SCAN+rVV10": -3.8, "optB88-vdW": -3.67, "BEEF-vdW": -2.66}, "energy_per_area_in_rev-vdW-DF2_eV_per_nm²": -13.1, "change_of_work_function_eV": {"rev-vdW-DF2": -1.95, "r²SCAN+rVV10": -1.98, "optB88-vdW": -1.96, "BEEF-vdW": -1.91}, "thickness_Å": 3.9, "each_molecule's_bonds_to_the_face_Å": ["O–Hf 2.18, O–Hf 2.24, O–Hf 2.46"], "packings_relaxed_with_the_potential": 240, "DFT's_other_packings_above_it_eV_per_molecule": [0.05, 0.1, 0.32]}, {"molecules_per_nm²": 2.53, "area_per_molecule_Å²": 39.6, "molecules_in_the_cell": 2, "k_points": "2×3", "energy_of_the_equation_per_molecule_eV": {"rev-vdW-DF2": -3.81, "r²SCAN+rVV10": -4.3, "optB88-vdW": -4.01, "BEEF-vdW": -2.94}, "energy_per_area_in_rev-vdW-DF2_eV_per_nm²": -9.6, "change_of_work_function_eV": {"rev-vdW-DF2": -2.53, "r²SCAN+rVV10": -2.54, "optB88-vdW": -2.53, "BEEF-vdW": -2.45}, "thickness_Å": 3.4, "each_molecule's_bonds_to_the_face_Å": ["O–Hf 2.12, O–Hf 2.17, O–Hf 2.32, O–Hf 2.34", "O–Hf 2.20, O–Hf 2.24, O–Hf 2.27, O–Hf 2.32"], "packings_relaxed_with_the_potential": 456, "DFT's_other_packings_above_it_eV_per_molecule": [0.05, 0.12, 0.48], "notes_on_the_results": {"doubts": ["Protons moved as it relaxed. In each cell the molecules have given 4 to the face, where by the equation they give 2. The values are of the relaxed structure.", "One of the face's O has moved by 2.7 Å under the layer, and the values include that change of the face."]}}], "between_the_densities": {"molecules_per_nm²_with_the_lowest_energy_per_molecule": {"rev-vdW-DF2": 2.53, "r²SCAN+rVV10": 2.53, "optB88-vdW": 2.53, "BEEF-vdW": 2.53}, "one_density_is_within_0.05_eV_of_the_lowest_in_every_method": true, "energy_of_each_added_molecule_eV": {"from 2.53 to 3.79 per nm²": {"rev-vdW-DF2": -2.7, "r²SCAN+rVV10": -2.8, "optB88-vdW": -3.0, "BEEF-vdW": -2.1}}, "note": "An added molecule's energy is a small difference between two layers, which magnifies their errors several times."}, "structure_of_one_layer": {"molecules_per_nm²": 3.79, "cell_Å": [[5.089, 0.0, 0.0], [0.0, 5.184, 0.0], [0.0, 0.0, 36.0]], "atoms_Å": ["O 4.04 3.69 1.00 held", "O 1.29 1.03 1.26 held", "Hf 2.81 4.95 1.89 held", "Hf 0.11 2.40 2.10 held", "O 1.55 3.67 2.67 held", "O 3.63 1.30 3.00 held", "O 3.94 3.96 3.58", "O 0.87 1.60 4.00", "Hf 2.47 2.81 4.47", "Hf 4.75 0.22 4.83", "O 1.24 4.18 5.29", "O 3.18 1.30 5.75", "O 3.60 3.85 6.16", "O 0.44 0.98 6.68", "Hf 2.07 4.96 7.11", "Hf 4.31 2.37 7.47", "O 0.84 3.57 7.94", "O 2.76 1.32 8.38", "O 3.19 3.95 8.80", "O 0.01 1.58 9.30", "Hf 1.65 2.74 9.73", "Hf 3.97 0.16 10.15", "O 0.50 4.18 10.63", "O 2.16 0.98 10.87", "O 4.48 1.32 11.92", "P 3.79 2.58 12.46", "O 3.04 3.42 11.36", "O 4.87 3.55 13.09", "C 2.69 2.18 13.82", "C 3.40 1.34 14.90", "H 5.39 3.94 12.31", "H 1.84 1.64 13.38", "H 2.30 3.13 14.23", "H 3.79 0.40 14.47", "H 2.69 1.09 15.70", "H 4.24 1.89 15.35", "H 1.46 5.43 10.88"]}, "run_times": ["rev-vdW-DF2 relaxation of a molecule in VASP, with the learned potential PET-MAD-S choosing the steps, 4 runs (13 atoms): 267 to 463 s each on 32 vCPUs (AMD EPYC, Intel Xeon).", "single points of a molecule in VASP, in rev-vdW-DF2, optB88-vdW, BEEF-vdW (13 atoms): 203 s on 32 vCPUs (Intel Xeon).", "single points of a molecule in VASP, in r²SCAN+rVV10 (13 atoms): 279 s on 32 vCPUs (AMD EPYC).", "search over packings with the learned potential PET-MAD-S and D3, 10 runs (37 atoms): 171 to 314 s each on 16 vCPUs (AMD EPYC, Intel Xeon).", "rev-vdW-DF2 relaxation in VASP, with the learned potential PET-MAD-S choosing the steps, 6 runs (24 to 37 atoms): 193 to 367 s each on 16 vCPUs (AMD EPYC).", "single points in VASP, in rev-vdW-DF2, optB88-vdW, BEEF-vdW, 2 runs (24 to 37 atoms): 245 to 413 s each on 16 vCPUs (AMD EPYC).", "single points in VASP, in r²SCAN+rVV10, 4 runs (24 to 98 atoms): 255 to 2,098 s each on 32 vCPUs (AMD EPYC).", "single points in VASP, in rev-vdW-DF2, with spin (37 atoms): 207 s on 16 vCPUs (AMD EPYC).", "search over packings with the learned potential PET-MAD-S and D3, 10 runs (98 atoms): 724 to 1,686 s each on 32 vCPUs (AMD EPYC, Intel Xeon).", "rev-vdW-DF2 relaxation in VASP, with the learned potential PET-MAD-S choosing the steps, 6 runs (72 to 98 atoms): 581 to 2,685 s each on 32 vCPUs (AMD EPYC, Intel Xeon).", "single points in VASP, in rev-vdW-DF2, optB88-vdW, BEEF-vdW, 2 runs (72 to 98 atoms): 678 to 1,319 s each on 32 vCPUs (AMD EPYC).", "single points in VASP, in rev-vdW-DF2, with spin (98 atoms): 1,004 s on 32 vCPUs (Intel Xeon)."]}